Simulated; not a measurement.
{"formula": "La3MgAlSe7", "space_group": "P6_3", "property": "band gap", "method": {"name": "HSE06, without phonons or spin–orbit coupling, but for the values that name the coupling", "program": "dft", "known_error": "In our tests on 150 semiconductors to which it gave 1 to 4 eV, HSE06 missed the measured gap by 0.3 eV on average, and was up to about 1 eV too narrow in ionic ones."}, "notes": ["HSE06's band edges were sought on its k-mesh, at points where the ground state's bands lie at or near their edges, and where its own levels pointed to a narrower gap. So a place that symmetry doesn't fix is usually taken from those bands, and is only rough.", "The change that spin–orbit coupling makes to the gap is from HSE06 made self-consistent with it.", "In our tests on 16 gaps under 4 eV, HSE06 with the coupling was 0.2 eV narrower than measured on average, and it can be 1 eV narrower in an ionic crystal.", "Coordinates of k are in the reciprocal axes of the conventional cell."], "values": {"band_gap_eV": 2.89, "gap_type": "indirect", "valence_top_at": "Γ", "conduction_bottom_at": "K", "least_direct_gap_eV": 3.16, "least_direct_gap_at": "near k = (0.25, 0.25, 0)", "band_gap_with_spin_orbit_eV": 2.73, "least_direct_gap_with_spin_orbit_eV": 3.04}, "structure": {"cell": {"a": 10.569, "c": 6.402}, "sites": [["La", "6c", 0.1482, 0.3764, 0], ["Mg", "2a", 0, 0, 0.2935], ["Al", "2b", "1/3", "2/3", 0.4159], ["Se", "2b", "1/3", "2/3", 0.7833], ["Se", "6c", 0.0945, 0.5738, 0.2728], ["Se", "6c", 0.0965, 0.2405, 0.5509]], "relaxed_in": "r²SCAN+rVV10", "starting_structure": "a guess, made by putting other elements into another crystal's structure, and relaxing or resizing it with learned potentials"}, "ground_state": {"method": "r²SCAN+rVV10", "program": "dft", "energy_above_hull_meV_per_atom": 0, "band_gap_eV": 2.4, "magnetic_order": "none"}, "run_times": {"this_property": ["HSE06 single point with band energies (24 atoms, 36 k-points, bands at 4 k-points): 89 s on 32 vCPUs (AMD EPYC).", "HSE06 single point with band energies (24 atoms, 12 k-points, bands at 6 k-points): 1.9 min on 16 vCPUs (AMD EPYC).", "r²SCAN+SOC single point with band energies (24 atoms, 12 k-points, with a search for the band edges over many further k-points): 34 s on 16 vCPUs (AMD EPYC).", "HSE06+SOC single point with band energies (24 atoms, 12 k-points, bands at 2 k-points): 5.0 min on 32 vCPUs (AMD EPYC).", "r²SCAN single point (24 atoms, 36 k-points): 29 s on 4 vCPUs (AMD EPYC).", "r²SCAN single point (24 atoms, 96 k-points): 15 s on 16 vCPUs (AMD EPYC).", "r²SCAN single point with band energies, 2 runs (24 atoms, 36 k-points): 20 s (bands at 18 k-points) and 29 s (bands at 36 k-points) on 16 vCPUs (AMD EPYC).", "Together these used 4.4 vCPU-hours."]}}